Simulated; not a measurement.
{"material": "Fm-3m Ar(100) on Pnna GeAsSe(001)", "family": "junctions of semiconductors and insulators", "design": {"substrate": "GeAsSe", "film": "Ar", "fit": 1}, "method": "One abrupt interface between two stoichiometric slabs in vacuum, at 0 K, with the film strained to the substrate. Indices are on the axes of each space group's standard setting. Each crystal was relaxed beforehand in r²SCAN+rVV10 in VASP. The learned potential PET-MAD ranked its faces and endings, and with D3 chose the arrangement, and but for magnetic metals and some other magnets set the film's thinning and inner displacements and each slab's far face, which DFT holds as they are. r²SCAN+rVV10 in our DFT code (PAW, 480 eV, dipole correction) relaxed up to 6 Å on each side of the interface, and the same atoms of each slab alone, for up to three pairs of endings. The values are those of the pair with the highest work of separation less the cost of its two cuts, which is the potential's less what the bare slabs gain in DFT. Band edges are those of the unstrained bulk crystals in HSE06, plus any spin–orbit shift from r²SCAN in VASP, lined up by the atoms' potentials in each slab's middle, and followed to the interface along any field there.", "check_against_measurements": {"summary": "The valence offsets were compared with published measurements on 103 pairs, whatever face was measured, and the conduction offsets on 40, many of them derived from measured gaps. They were 0.91 and 0.93 eV off (root mean square). Half of the valence offsets were within 0.38 eV, but 19 missed by over 1 eV, and the worst by 3.9 eV. Sorted afterwards, those with a face that is said to be made neutral by a partly filled plane, or with a warning of a field, did no better than predicting no change, and those with a gap of over 6 eV were about 1.2 eV off. The work and the dipole are unchecked. About a fifth of the library was added after this comparison: most of its magnets, ordered alloys and semimetals, every crystal of over 24 atoms, and those with Pr, Nd or a noble gas.", "properties": {"valence offset": {"bar": "missed, with a mean error in a change of 0.92 eV, against a bar of 0.35 and 1.76 for predicting no change", "least_change_taken_as_resolved": "0.95 eV"}, "conduction offset": {"bar": "missed, with a mean error in a change of 0.70 eV, against a bar of 0.35 and 1.42 for predicting no change", "least_change_taken_as_resolved": "0.95 eV"}}}, "known_limit": "Our DFT code often warns that a k-mesh, which is shifted off Γ, lacks the crystal's symmetry. For 107 bulk crystals with that warning, the HSE06 gaps were within 0.1 eV of VASP's. Its effect on the slabs is untested.", "warnings": ["Nothing tests how far the two crystals would react in time, or whether this interface could be grown. Other faces, endings or oxygen contents can give very different values."], "substrate": {"formula": "GeAsSe", "space_group": "Pnna", "lattice_lengths_A": [5.091, 10.189, 11.843], "face": "(001)", "cells_in_the_ending": 1, "outer_planes_before_relaxing": "As₂Se₂, Ge₃ at 1.6 Å, Ge at 1.8 Å", "on_the_relaxed_bare_face": "each element's outermost atom lies at a depth of 0.0 Å for Se, 0.3 Å for As and 1.5 Å for Ge", "hse06_gap_eV": 2.28, "r2scan_rvv10_gap_without_spin_orbit_coupling_eV": 1.83, "spin_orbit_coupling_included": true, "bare_ionisation_energy_eV": 6.04, "bare_electron_affinity_eV": 3.76}, "film": {"formula": "Ar", "space_group": "Fm-3m", "lattice_lengths_A": [5.176, 5.176, 5.176], "face": "(100)", "cells_in_the_ending": 1, "outer_planes_before_relaxing": "Ar, Ar at 2.6 Å", "note": "The lattice lengths are the unstrained crystal's, and the bare levels the strained film's.", "hse06_gap_eV": 10.41, "r2scan_rvv10_gap_without_spin_orbit_coupling_eV": 9.53, "spin_orbit_coupling_included": false, "bare_ionisation_energy_eV": 10.9, "bare_electron_affinity_eV": 0.49}, "fit": "4 cells of Ar(100) on 1 of GeAsSe(001), with [001] along [100], in 51.9 Å² and 76 atoms; the film is strained by −1.6% and −1.7% in the plane and +2.8% along its normal", "values": {"valence_offset_eV": -4.95, "conduction_offset_eV": 3.19, "work_of_separation_J_per_m2": 0.14, "shortest_distance_across_A": 3.83, "interface_dipole_eV": -0.09, "alignment": "straddling (type I), with the lower conduction edge in GeAsSe and the higher valence edge in GeAsSe"}, "standard_errors": {}, "definitions": {"valence_offset_eV": "The film's valence edge less the substrate's.", "conduction_offset_eV": "The film's conduction edge less the substrate's.", "work_of_separation_J_per_m2": "The energy to part the interface into two relaxed slabs, with the film still strained.", "shortest_distance_across_A": "The shortest distance between an atom of the substrate and one of the film.", "interface_dipole_eV": "How far joining raises the film's levels against the substrate's, from where a common vacuum level puts them."}, "search": ["the learned potential PET-MAD, with D3's dispersion, relaxed 32 placings, and has a work of separation of 0.12 J/m² for this one", "GeAsSe ends, before relaxing and in one cell of its face, in As₂Se₂, Ge₃ at 1.6 Å, Ge at 1.8 Å"], "other_endings": [], "bonding": "shortest distance across 3.83 Å (Ar–Se, the film's atom first); contacts within 1.17 times their covalent radii and 0.7 Å of both atoms' shortest: none", "structure": {"cell_A": [[5.091, 0.0, 0.0], [0.0, 10.189, 0.0], [0.0, 0.0, 56.0]], "symbols": "Se Se As As Ge Ge Ge Ge As As Se Se Se Se As As Ge Ge Ge Ge As As Se Se Se Se As As Ge Ge Ge Ge As As Se Se Se Se As As Ge Ge Ge Ge As As Se Se Ar Ar Ar Ar Ar Ar Ar Ar Ar Ar Ar Ar Ar Ar Ar Ar Ar Ar Ar Ar Ar Ar Ar Ar Ar Ar Ar Ar", "substrate_atoms": 48, "positions_from_the_learned_potential_A": [[4.74, 1.58, 7.51], [2.9, 8.61, 7.51], [0.4, 5.96, 7.79], [2.15, 4.23, 7.79], [3.82, 10.19, 9.0], [1.52, 7.64, 9.19], [1.03, 2.56, 9.19], [3.82, 5.1, 9.39], [0.41, 9.31, 10.59], [2.15, 0.88, 10.59], [4.72, 3.49, 10.87], [2.92, 6.7, 10.87], [0.36, 6.69, 13.49], [2.18, 3.5, 13.49], [4.69, 0.87, 13.72], [2.95, 9.32, 13.72], [1.27, 5.09, 14.98], [3.6, 2.55, 15.15], [4.04, 7.64, 15.15], [1.27, 0.0, 15.33], [4.69, 4.22, 16.58], [2.95, 5.97, 16.58], [0.36, 8.6, 16.81], [2.18, 1.59, 16.81], [4.73, 1.59, 19.41], [2.91, 8.6, 19.41], [0.4, 5.97, 19.65], [2.15, 4.22, 19.65], [3.82, 0.0, 20.9], [1.5, 7.64, 21.07], [1.05, 2.55, 21.07], [3.82, 5.09, 21.25], [0.4, 9.32, 22.5], [2.15, 0.87, 22.5], [4.73, 3.5, 22.73], [2.91, 6.69, 22.73], [0.37, 6.68, 25.36], [2.17, 3.47, 25.36], [4.68, 0.86, 25.63], [2.94, 9.3, 25.63], [1.26, 5.08, 26.83], [3.57, 2.54, 27.04], [4.05, 7.62, 27.03], [1.26, 10.17, 27.22], [4.69, 4.22, 28.44], [2.94, 5.94, 28.43], [0.35, 8.58, 28.7], [2.18, 1.57, 28.7], [2.56, 8.91, 48.49], [0.02, 8.93, 45.71], [2.57, 8.93, 42.88], [0.03, 8.93, 40.22], [2.57, 8.93, 37.56], [5.09, 8.91, 34.67], [2.55, 8.88, 31.87], [2.56, 3.82, 48.49], [0.02, 3.83, 45.71], [2.57, 3.84, 42.88], [0.03, 3.84, 40.22], [2.57, 3.84, 37.56], [5.08, 3.8, 34.75], [2.51, 3.8, 32.01], [0.01, 1.27, 48.49], [2.57, 1.28, 45.71], [0.03, 1.29, 42.88], [2.57, 1.29, 40.22], [0.03, 1.29, 37.56], [2.54, 1.26, 34.74], [5.03, 1.26, 31.86], [0.01, 6.36, 48.49], [2.57, 6.38, 45.71], [0.03, 6.39, 42.88], [2.57, 6.39, 40.22], [0.03, 6.39, 37.56], [2.55, 6.37, 34.78], [5.08, 6.33, 31.99]], "relaxed_positions_A": [[4.74, 1.58, 7.51], [2.9, 8.61, 7.51], [0.4, 5.96, 7.79], [2.15, 4.23, 7.79], [3.82, 10.19, 9.0], [1.52, 7.64, 9.19], [1.03, 2.56, 9.19], [3.82, 5.1, 9.39], [0.41, 9.31, 10.59], [2.15, 0.88, 10.59], [4.72, 3.49, 10.87], [2.92, 6.7, 10.87], [0.36, 6.69, 13.49], [2.18, 3.5, 13.49], [4.69, 0.87, 13.72], [2.95, 9.32, 13.72], [1.27, 5.09, 14.98], [3.6, 2.55, 15.15], [4.04, 7.64, 15.15], [1.27, 0.0, 15.33], [4.69, 4.22, 16.58], [2.95, 5.97, 16.58], [0.36, 8.6, 16.81], [2.18, 1.59, 16.81], [4.73, 1.59, 19.41], [2.91, 8.6, 19.41], [0.4, 5.97, 19.65], [2.15, 4.22, 19.65], [3.82, 0.0, 20.9], [1.5, 7.64, 21.07], [1.05, 2.55, 21.07], [3.82, 5.09, 21.25], [0.4, 9.32, 22.5], [2.15, 0.87, 22.5], [4.73, 3.5, 22.73], [2.91, 6.69, 22.73], [0.36, 6.69, 25.39], [2.17, 3.47, 25.39], [4.68, 0.85, 25.65], [2.93, 9.31, 25.65], [1.26, 5.08, 26.85], [3.58, 2.53, 27.06], [4.04, 7.63, 27.06], [1.26, 10.17, 27.26], [4.69, 4.22, 28.47], [2.93, 5.95, 28.47], [0.34, 8.58, 28.74], [2.18, 1.57, 28.74], [2.53, 8.89, 48.3], [-0.0, 8.9, 45.52], [2.55, 8.91, 42.68], [0.01, 8.91, 40.02], [2.55, 8.91, 37.36], [5.1, 8.92, 34.66], [2.54, 8.88, 31.86], [2.53, 3.8, 48.3], [-0.0, 3.81, 45.52], [2.55, 3.82, 42.68], [0.01, 3.82, 40.02], [2.55, 3.82, 37.36], [5.1, 3.79, 34.7], [2.51, 3.8, 31.96], [-0.01, 1.25, 48.3], [2.54, 1.26, 45.52], [0.01, 1.27, 42.68], [2.55, 1.27, 40.02], [0.01, 1.27, 37.36], [2.54, 1.25, 34.68], [5.04, 1.26, 31.85], [-0.01, 6.34, 48.3], [2.54, 6.36, 45.52], [0.01, 6.36, 42.68], [2.55, 6.36, 40.02], [0.01, 6.36, 37.36], [2.55, 6.36, 34.7], [5.08, 6.34, 31.96]], "largest_force_eV_per_A": 0.043}, "run_times": ["structure search with the learned potential PET-MAD and D3 (76 atoms): 154 s on 16 vCPUs (Intel Xeon).", "r²SCAN+rVV10 potentials and edges of a bulk crystal in our DFT code, 2 runs (1 to 24 atoms): 9 to 32 s each on 16 vCPUs (Intel Xeon).", "HSE06 band edges of a bulk crystal in our DFT code (24 atoms): 33 s on 60 vCPUs (Intel Xeon).", "HSE06 band edges of a bulk crystal in our DFT code (1 atoms): 5 s on 16 vCPUs (AMD EPYC).", "r²SCAN+rVV10 relaxation of a slab in our DFT code, 3 runs (28 to 76 atoms): 19 to 125 s each on 16 vCPUs (AMD EPYC).", "r²SCAN+rVV10 single point of a slab in our DFT code, 3 runs (28 to 76 atoms): 14 to 60 s each on 16 vCPUs (AMD EPYC)."]}